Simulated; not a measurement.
{"material": "P-62m TaN(10-11) on P4₂/nmc HfO₂(100)", "family": "metals on semiconductors and insulators", "design": {"substrate": "HfO2 P4_2/nmc", "film": "TaN", "fit": 1}, "method": "One abrupt interface between two stoichiometric slabs in vacuum, at 0 K, with the film strained to the substrate. Indices are on the axes of each space group's standard setting. Each crystal was relaxed beforehand in r²SCAN+rVV10 in VASP. The learned potential PET-MAD ranked its faces and endings, and with D3 chose the arrangement, and but for magnetic metals and some other magnets set the film's thinning and inner displacements and each slab's far face, which DFT holds as they are. r²SCAN+rVV10 in our DFT code (PAW, 480 eV, dipole correction) relaxed up to 6 Å on each side of the interface, and the same atoms of each slab alone, for up to three pairs of endings. The values are those of the pair with the highest work of separation less the cost of its two cuts, which is the potential's less what the bare slabs gain in DFT. Band edges are those of the unstrained bulk crystals in HSE06, plus any spin–orbit shift from r²SCAN in VASP, lined up by the atoms' potentials in each slab's middle, and followed to the interface along any field there.", "check_against_measurements": {"summary": "The barriers were compared with published measurements on 249 pairs, whatever face was measured and with a pair's two barriers related by its measured gap, and were 0.45 eV off for electrons and 0.53 for holes (root mean square), with the largest misses on wide gaps. Their differences between two substrates under one metal beat predicting none, though for electrons only narrowly without the gaps of over 5 eV, but those between two metals on one substrate didn't: they were 0.44 eV off against 0.38, though 70% of those measured at 0.2 eV or more had the right sign. The works were compared with those of 62 pairs, mostly from liquid drops on ceramics or glass and then raised by 28% (the median by which the solid metals' calculated surface energies exceed their liquids' measured surface tensions), and were 0.76 J/m² too high on average, most of all on nitrides, SiC and diamond, and their differences were worse than predicting none (1.04 against 0.54 J/m²). The dipole is unchecked. Where two metals' barriers were calculated to differ by 0.65 eV or more, the measured difference was typically a third of that, so a ranking of metals is the calculation's, and may not hold in real contacts. The 25 electron barriers that were calculated at 0.6 eV or less, with 1.5 eV or more for holes, were 0.5 eV too low on average. About a fifth of the library was added after this comparison: most of its magnets, ordered alloys and semimetals, every crystal of over 24 atoms, and those with Pr, Nd or a noble gas. Eleven electron barriers with those metals, seven of them Cr's, were then 0.77 eV off, or 0.43 without Cr on BN, which was 2.2 eV too low. Three more were stopped unfinished.", "properties": {"electron barrier": {"bar": "missed, with an error in a change of substrate of 0.63 eV, against a bar of 0.40 and 1.31 for predicting no change", "least_change_taken_as_resolved": "0.65 eV"}, "hole barrier": {"bar": "missed, with an error in a change of substrate of 0.80 eV, against a bar of 0.40 and 1.71 for predicting no change", "least_change_taken_as_resolved": "0.8 eV"}}, "failed": {"a barrier's change between two metals on one substrate": "an error of 0.44 eV, against a bar of 0.40 and 0.38 for predicting no change", "work of separation": "an error in a change of 1.04 J/m², against a bar of 0.45 and 0.54 for predicting no change"}}, "known_limit": "Against measurements of liquid metals on crystals with a gap, this method's works of separation did worse than predicting no change. They are those of ideal, clean faces, and can be many times the measured ones, above all on diamond, SiC and nitrides.", "warnings": ["Nothing tests how far the two crystals would react in time, or whether this interface could be grown. Other faces, endings or oxygen contents can give very different values."], "caution": "Some of these results are doubtful; see the notes after them.", "substrate": {"formula": "HfO2", "space_group": "P4_2/nmc", "lattice_lengths_A": [3.564, 3.564, 5.152], "face": "(100)", "cells_in_the_ending": 1, "outer_planes_before_relaxing": "HfO₂, HfO₂ at 1.8 Å", "on_the_relaxed_bare_face": "each element's outermost atom lies at a depth of 0.0 Å for O and 0.3 Å for Hf", "hse06_gap_eV": 6.3, "r2scan_rvv10_gap_without_spin_orbit_coupling_eV": 5.16, "spin_orbit_coupling_included": true, "bare_ionisation_energy_eV": 7.18, "bare_electron_affinity_eV": 0.88}, "film": {"formula": "TaN", "space_group": "P-62m", "lattice_lengths_A": [5.193, 5.193, 2.905], "face": "(10-11)", "cells_in_the_ending": 1, "outer_planes_before_relaxing": "N, Ta at 0.6 Å, TaN at 1.0 Å, Ta at 1.4 Å", "on_the_relaxed_bare_face": "each element's outermost atom lies at a depth of 0.0 Å for N and 0.6 Å for Ta", "note": "The lattice lengths are the unstrained crystal's, and the bare levels the strained film's.", "bare_work_function_eV": 4.1}, "fit": "2 cells of TaN(10-11) on 3 of HfO₂(100), with [1-210] along [001], in 55.1 Å² and 159 atoms; the film is strained by −0.1% and −0.8% in the plane and +0.4% along its normal", "values": {"electron_barrier_eV": 1.95, "hole_barrier_eV": 4.35, "work_of_separation_J_per_m2": 1.9, "shortest_distance_across_A": 1.9, "interface_dipole_eV": 1.27}, "standard_errors": {}, "definitions": {"electron_barrier_eV": "The substrate's conduction edge less the Fermi level.", "hole_barrier_eV": "The Fermi level less the substrate's valence edge.", "work_of_separation_J_per_m2": "The energy to part the interface into two relaxed slabs, with the film still strained.", "shortest_distance_across_A": "The shortest distance between an atom of the substrate and one of the film.", "interface_dipole_eV": "How far joining raises the film's levels against the substrate's, from where a common vacuum level puts them."}, "search": ["the learned potential PET-MAD, with D3's dispersion, relaxed 32 placings, and has a work of separation of 2.02 J/m² for this one", "HfO₂ ends, before relaxing and in one cell of its face, in HfO₂, HfO₂ at 1.8 Å", "TaN ends, before relaxing and in one cell of its face, in N, Ta at 0.6 Å, TaN at 1.0 Å, Ta at 1.4 Å"], "other_endings": [], "bonding": "shortest distance across 1.90 Å (Ta–O, the film's atom first); contacts within 1.17 times their covalent radii and 0.7 Å of both atoms' shortest: Ta–O 5.4 per nm² at 1.90–2.20 Å, N–Hf 3.6 per nm² at 2.13–2.60 Å, Ta–Hf 1.8 per nm² at 3.13 Å", "structure": {"cell_A": [[0.0, 5.152, 0.0], [-10.693, 0.0, 0.0], [0.0, 0.0, 44.8]], "symbols": "Hf O O Hf O O Hf O O Hf O O Hf O O Hf O O Hf O O Hf O O Hf O O Hf O O Hf O O Hf O O Hf O O Hf O O Hf O O Hf O O Hf O O Hf O O Hf O O Hf O O Hf O O Hf O O Hf O O Hf O O Hf O O Hf O O Hf O O Hf O O Hf O O Hf O O Hf O O Hf O O Hf O O N Ta Ta N Ta N N Ta Ta N Ta N N Ta Ta N Ta N N Ta Ta N Ta N N Ta Ta N Ta N N Ta Ta N Ta N N Ta Ta N Ta N N Ta Ta N Ta N N Ta Ta N Ta N N Ta Ta N Ta N", "substrate_atoms": 99, "positions_from_the_learned_potential_A": [[-7.13, 2.05, 7.04], [-5.35, 0.91, 6.7], [-5.35, 3.34, 6.76], [-5.35, 4.68, 8.3], [-7.13, 0.69, 8.55], [-7.13, 3.31, 8.59], [-7.13, 2.52, 10.53], [-5.35, 1.57, 10.52], [-5.35, 4.14, 10.36], [-5.35, 0.0, 12.2], [-7.13, 1.04, 12.2], [-7.13, 3.61, 12.2], [-7.13, 2.58, 13.98], [-5.35, 1.54, 13.98], [-5.35, 4.11, 13.98], [-5.35, 0.0, 15.76], [-7.13, 1.04, 15.76], [-7.13, 3.61, 15.76], [-7.13, 2.58, 17.55], [-5.35, 1.54, 17.55], [-5.35, 4.11, 17.55], [-5.35, 0.0, 19.33], [-7.13, 1.04, 19.33], [-7.13, 3.61, 19.33], [-7.12, 2.51, 21.03], [-5.31, 1.57, 20.96], [-5.39, 4.11, 21.18], [-5.39, 4.78, 23.14], [-6.97, 0.94, 22.74], [-7.29, 3.56, 22.85], [-7.1, 2.17, 24.42], [-6.02, 0.58, 25.17], [-5.33, 3.17, 24.39], [-3.56, 2.05, 7.04], [-1.78, 0.91, 6.7], [-1.78, 3.34, 6.76], [-1.78, 4.68, 8.3], [-3.56, 0.69, 8.55], [-3.57, 3.31, 8.59], [-3.56, 2.52, 10.53], [-1.78, 1.57, 10.52], [-1.78, 4.14, 10.36], [-1.78, 0.0, 12.2], [-3.56, 1.04, 12.2], [-3.56, 3.61, 12.2], [-3.56, 2.58, 13.98], [-1.78, 1.54, 13.98], [-1.78, 4.11, 13.98], [-1.78, 0.0, 15.76], [-3.56, 1.04, 15.76], [-3.56, 3.61, 15.76], [-3.56, 2.58, 17.55], [-1.78, 1.54, 17.55], [-1.78, 4.11, 17.55], [-1.78, 0.0, 19.33], [-3.56, 1.04, 19.33], [-3.56, 3.61, 19.33], [-3.63, 2.58, 21.05], [-1.87, 1.54, 21.3], [-1.59, 4.13, 21.2], [-2.01, 5.13, 22.96], [-3.76, 1.06, 23.31], [-3.53, 3.69, 22.83], [-3.37, 2.69, 24.75], [-1.89, 1.17, 25.12], [-1.6, 3.66, 24.47], [-0.0, 2.05, 7.04], [-8.91, 0.91, 6.7], [-8.91, 3.34, 6.76], [-8.91, 4.68, 8.3], [-10.69, 0.69, 8.55], [-0.0, 3.31, 8.59], [-10.69, 2.52, 10.53], [-8.91, 1.57, 10.52], [-8.91, 4.14, 10.36], [-8.91, 0.0, 12.2], [0.0, 1.04, 12.2], [0.0, 3.61, 12.2], [0.0, 2.58, 13.98], [-8.91, 1.54, 13.98], [-8.91, 4.11, 13.98], [-8.91, 0.0, 15.76], [0.0, 1.04, 15.76], [0.0, 3.61, 15.76], [0.0, 2.58, 17.55], [-8.91, 1.54, 17.55], [-8.91, 4.11, 17.55], [-8.91, 0.0, 19.33], [0.0, 1.04, 19.33], [0.0, 3.61, 19.33], [-10.68, 2.58, 21.09], [-8.95, 1.39, 21.23], [-8.95, 3.99, 21.0], [-8.89, 5.03, 22.81], [-0.15, 0.77, 23.03], [-10.15, 3.33, 23.04], [-0.0, 2.15, 24.58], [-8.88, 1.12, 24.48], [-8.14, 3.67, 25.28], [-1.34, 4.76, 38.1], [-2.97, 0.54, 37.5], [-5.2, 3.14, 37.22], [-5.02, 5.14, 37.31], [-1.68, 3.13, 36.83], [-3.64, 2.17, 36.28], [-2.8, 4.72, 35.72], [-4.62, 0.57, 35.18], [-1.29, 0.58, 34.8], [-1.31, 2.6, 34.78], [-3.36, 3.14, 34.38], [-5.18, 2.14, 33.82], [-4.35, 4.72, 33.29], [-0.84, 3.14, 32.74], [-2.87, 0.57, 32.33], [-2.9, 2.59, 32.33], [-4.94, 3.15, 31.91], [-1.4, 4.7, 31.38], [-5.9, 4.75, 30.79], [-2.42, 3.12, 30.3], [-4.41, 0.54, 29.84], [-4.47, 2.55, 29.89], [-1.15, 0.57, 29.51], [-2.93, 4.66, 28.91], [-2.16, 2.12, 28.43], [-4.04, 3.03, 27.81], [-5.77, 0.53, 27.12], [-0.69, 0.04, 27.46], [-2.67, 0.57, 26.99], [-3.99, 4.42, 26.33], [-6.68, 2.18, 38.1], [-8.32, 3.11, 37.5], [-10.54, 0.57, 37.22], [-10.37, 2.56, 37.31], [-7.03, 0.55, 36.83], [-8.99, 4.74, 36.28], [-8.14, 2.15, 35.72], [-9.97, 3.15, 35.18], [-6.63, 3.15, 34.8], [-6.66, 0.02, 34.78], [-8.7, 0.57, 34.38], [-10.53, 4.72, 33.82], [-9.7, 2.15, 33.29], [-6.18, 0.57, 32.74], [-8.22, 3.14, 32.33], [-8.24, 0.01, 32.33], [-10.27, 0.57, 31.93], [-6.75, 2.16, 31.36], [-0.59, 2.13, 30.87], [-7.73, 0.6, 30.25], [-9.81, 3.17, 29.91], [-9.77, 0.05, 29.9], [-6.48, 3.17, 29.4], [-8.32, 2.18, 28.95], [-7.39, 4.88, 28.21], [-9.44, 0.67, 27.89], [-0.65, 3.25, 27.68], [-6.09, 2.49, 27.36], [-8.29, 3.29, 27.12], [-10.04, 2.27, 26.6]], "relaxed_positions_A": [[-7.13, 2.05, 7.04], [-5.35, 0.91, 6.7], [-5.35, 3.34, 6.76], [-5.35, 4.68, 8.3], [-7.13, 0.69, 8.55], [-7.13, 3.31, 8.59], [-7.13, 2.52, 10.53], [-5.35, 1.57, 10.52], [-5.35, 4.14, 10.36], [-5.35, 0.0, 12.2], [-7.13, 1.04, 12.2], [-7.13, 3.61, 12.2], [-7.13, 2.58, 13.98], [-5.35, 1.54, 13.98], [-5.35, 4.11, 13.98], [-5.35, 0.0, 15.76], [-7.13, 1.04, 15.76], [-7.13, 3.61, 15.76], [-7.13, 2.58, 17.55], [-5.35, 1.54, 17.55], [-5.35, 4.11, 17.55], [-5.35, 0.0, 19.33], [-7.13, 1.04, 19.33], [-7.13, 3.61, 19.33], [-7.12, 2.54, 21.07], [-5.32, 1.63, 20.9], [-5.38, 4.16, 21.17], [-5.4, 4.81, 23.2], [-6.96, 0.99, 22.7], [-7.27, 3.6, 22.85], [-7.1, 2.18, 24.44], [-6.01, 0.58, 25.08], [-5.32, 3.16, 24.39], [-3.56, 2.05, 7.04], [-1.78, 0.91, 6.7], [-1.78, 3.34, 6.76], [-1.78, 4.68, 8.3], [-3.56, 0.69, 8.55], [-3.57, 3.31, 8.59], [-3.56, 2.52, 10.53], [-1.78, 1.57, 10.52], [-1.78, 4.14, 10.36], [-1.78, 0.0, 12.2], [-3.56, 1.04, 12.2], [-3.56, 3.61, 12.2], [-3.56, 2.58, 13.98], [-1.78, 1.54, 13.98], [-1.78, 4.11, 13.98], [-1.78, 0.0, 15.76], [-3.56, 1.04, 15.76], [-3.56, 3.61, 15.76], [-3.56, 2.58, 17.55], [-1.78, 1.54, 17.55], [-1.78, 4.11, 17.55], [-1.78, 0.0, 19.33], [-3.56, 1.04, 19.33], [-3.56, 3.61, 19.33], [-3.65, 2.63, 21.1], [-1.88, 1.58, 21.23], [-1.6, 4.16, 21.2], [-2.01, 5.2, 22.97], [-3.76, 1.16, 23.21], [-3.55, 3.79, 22.84], [-3.35, 2.7, 24.74], [-1.88, 1.15, 25.02], [-1.59, 3.66, 24.38], [-0.0, 2.05, 7.04], [-8.91, 0.91, 6.7], [-8.91, 3.34, 6.76], [-8.91, 4.68, 8.3], [-10.69, 0.69, 8.55], [-0.0, 3.31, 8.59], [-10.69, 2.52, 10.53], [-8.91, 1.57, 10.52], [-8.91, 4.14, 10.36], [-8.91, 0.0, 12.2], [0.0, 1.04, 12.2], [0.0, 3.61, 12.2], [0.0, 2.58, 13.98], [-8.91, 1.54, 13.98], [-8.91, 4.11, 13.98], [-8.91, 0.0, 15.76], [0.0, 1.04, 15.76], [0.0, 3.61, 15.76], [0.0, 2.58, 17.55], [-8.91, 1.54, 17.55], [-8.91, 4.11, 17.55], [-8.91, 0.0, 19.33], [0.0, 1.04, 19.33], [0.0, 3.61, 19.33], [-10.69, 2.59, 21.14], [-8.94, 1.42, 21.19], [-8.94, 4.02, 20.99], [-8.87, 5.06, 22.8], [-0.14, 0.87, 22.92], [-10.14, 3.39, 23.03], [-0.0, 2.18, 24.56], [-8.9, 1.16, 24.41], [-8.18, 3.69, 25.21], [-1.33, 4.81, 38.07], [-2.97, 0.59, 37.46], [-5.2, 3.2, 37.18], [-5.02, 5.19, 37.27], [-1.68, 3.18, 36.8], [-3.64, 2.22, 36.25], [-2.79, 4.78, 35.68], [-4.62, 0.62, 35.15], [-1.29, 0.63, 34.76], [-1.31, 2.65, 34.75], [-3.36, 3.2, 34.35], [-5.18, 2.19, 33.79], [-4.35, 4.78, 33.25], [-0.84, 3.2, 32.7], [-2.87, 0.62, 32.29], [-2.9, 2.64, 32.29], [-4.93, 3.2, 31.87], [-1.4, 4.75, 31.35], [-5.92, 4.77, 30.78], [-2.43, 3.19, 30.27], [-4.43, 0.59, 29.82], [-4.47, 2.61, 29.85], [-1.16, 0.62, 29.48], [-2.94, 4.72, 28.88], [-2.18, 2.16, 28.42], [-4.01, 3.13, 27.77], [-5.85, 0.59, 27.13], [-0.69, 0.09, 27.47], [-2.66, 0.59, 26.99], [-4.14, 4.59, 26.36], [-6.68, 2.24, 38.07], [-8.32, 3.17, 37.46], [-10.54, 0.62, 37.18], [-10.37, 2.61, 37.27], [-7.03, 0.6, 36.8], [-8.98, 4.8, 36.25], [-8.14, 2.2, 35.68], [-9.96, 3.2, 35.15], [-6.63, 3.21, 34.76], [-6.66, 0.07, 34.75], [-8.7, 0.62, 34.35], [-10.52, 4.77, 33.79], [-9.69, 2.2, 33.25], [-6.18, 0.62, 32.7], [-8.22, 3.19, 32.29], [-8.24, 0.06, 32.29], [-10.26, 0.63, 31.89], [-6.75, 2.19, 31.32], [-0.59, 2.19, 30.84], [-7.73, 0.64, 30.22], [-9.8, 3.22, 29.89], [-9.78, 0.1, 29.87], [-6.49, 3.19, 29.37], [-8.33, 2.21, 28.91], [-7.41, 4.86, 28.24], [-9.42, 0.66, 27.83], [-0.68, 3.28, 27.61], [-6.07, 2.58, 27.34], [-8.29, 3.31, 27.07], [-10.03, 2.26, 26.59]], "largest_force_eV_per_A": 0.062}, "notes_on_the_results": {"warnings": ["The joined cell has rearranged, moving an atom of O in HfO₂ by 1.2 Å, and another search could end elsewhere.", "The crystals have begun to react or mix, and the values include that. These atoms have lost at least half of their shortest bonds to their own crystal, and are bonded to the other: 1 O of HfO₂ (from Hf to Ta)."]}, "run_times": ["structure search with the learned potential PET-MAD and D3 (159 atoms): 465 s on 16 vCPUs (AMD EPYC).", "r²SCAN+rVV10 potentials and edges of a bulk crystal in our DFT code (6 atoms): 4 s on 16 vCPUs (AMD EPYC).", "HSE06 band edges of a bulk crystal in our DFT code (6 atoms): 7 s on 16 vCPUs (AMD EPYC).", "r²SCAN+rVV10 relaxation of a slab in our DFT code, 3 runs (60 to 159 atoms): 58 to 1,011 s each on 16 vCPUs (AMD EPYC).", "r²SCAN+rVV10 single point of a slab in our DFT code, 3 runs (60 to 159 atoms): 49 to 521 s each on 16 vCPUs (AMD EPYC, Intel Xeon)."]}